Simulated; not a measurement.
{"material": "P6₃/mmc Zr₃Al₃C₅(0001) on P6₃/m Si₃N₄(10-10)", "family": "metals on semiconductors and insulators", "design": {"substrate": "Si3N4", "film": "Zr3Al3C5", "fit": 1}, "method": "One abrupt interface between two stoichiometric slabs in vacuum, at 0 K, with the film strained to the substrate. Indices are on the axes of each space group's standard setting. Each crystal was relaxed beforehand in r²SCAN+rVV10 in VASP. The learned potential PET-MAD ranked its faces and endings, and with D3 chose the arrangement, and but for magnetic metals and some other magnets set the film's thinning and inner displacements and each slab's far face, which DFT holds as they are. r²SCAN+rVV10 in our DFT code (PAW, 480 eV, dipole correction) relaxed up to 6 Å on each side of the interface, and the same atoms of each slab alone, for up to three pairs of endings. The values are those of the pair with the highest work of separation less the cost of its two cuts, which is the potential's less what the bare slabs gain in DFT. Band edges are those of the unstrained bulk crystals in HSE06, plus any spin–orbit shift from r²SCAN in VASP, lined up by the atoms' potentials in each slab's middle, and followed to the interface along any field there.", "check_against_measurements": {"summary": "The barriers were compared with published measurements on 249 pairs, whatever face was measured and with a pair's two barriers related by its measured gap, and were 0.45 eV off for electrons and 0.53 for holes (root mean square), with the largest misses on wide gaps. Their differences between two substrates under one metal beat predicting none, though for electrons only narrowly without the gaps of over 5 eV, but those between two metals on one substrate didn't: they were 0.44 eV off against 0.38, though 70% of those measured at 0.2 eV or more had the right sign. The works were compared with those of 62 pairs, mostly from liquid drops on ceramics or glass and then raised by 28% (the median by which the solid metals' calculated surface energies exceed their liquids' measured surface tensions), and were 0.76 J/m² too high on average, most of all on nitrides, SiC and diamond, and their differences were worse than predicting none (1.04 against 0.54 J/m²). The dipole is unchecked. Where two metals' barriers were calculated to differ by 0.65 eV or more, the measured difference was typically a third of that, so a ranking of metals is the calculation's, and may not hold in real contacts. The 25 electron barriers that were calculated at 0.6 eV or less, with 1.5 eV or more for holes, were 0.5 eV too low on average. About a fifth of the library was added after this comparison: most of its magnets, ordered alloys and semimetals, every crystal of over 24 atoms, and those with Pr, Nd or a noble gas. Eleven electron barriers with those metals, seven of them Cr's, were then 0.77 eV off, or 0.43 without Cr on BN, which was 2.2 eV too low. Three more were stopped unfinished.", "properties": {"electron barrier": {"bar": "missed, with an error in a change of substrate of 0.63 eV, against a bar of 0.40 and 1.31 for predicting no change", "least_change_taken_as_resolved": "0.65 eV"}, "hole barrier": {"bar": "missed, with an error in a change of substrate of 0.80 eV, against a bar of 0.40 and 1.71 for predicting no change", "least_change_taken_as_resolved": "0.8 eV"}}, "failed": {"a barrier's change between two metals on one substrate": "an error of 0.44 eV, against a bar of 0.40 and 0.38 for predicting no change", "work of separation": "an error in a change of 1.04 J/m², against a bar of 0.45 and 0.54 for predicting no change"}}, "known_limit": "Against measurements of liquid metals on crystals with a gap, this method's works of separation did worse than predicting no change. They are those of ideal, clean faces, and can be many times the measured ones, above all on diamond, SiC and nitrides.", "warnings": ["Nothing tests how far the two crystals would react in time, or whether this interface could be grown. Other faces, endings or oxygen contents can give very different values."], "caution": "Some of these results are doubtful; see the notes after them.", "substrate": {"formula": "Si3N4", "space_group": "P6_3/m", "lattice_lengths_A": [7.597, 7.597, 2.903], "face": "(10-10)", "cells_in_the_ending": 1, "outer_planes_before_relaxing": "Si, N₃ at 0.6 Å, Si at 1.1 Å, Si at 1.5 Å", "on_the_relaxed_bare_face": "each element's outermost atom lies at a depth of 0.0 Å for N and 0.1 Å for Si", "hse06_gap_eV": 5.79, "r2scan_rvv10_gap_without_spin_orbit_coupling_eV": 4.97, "spin_orbit_coupling_included": false, "bare_ionisation_energy_eV": 7.53, "bare_electron_affinity_eV": 1.74}, "film": {"formula": "Zr3Al3C5", "space_group": "P6_3/mmc", "lattice_lengths_A": [3.344, 3.344, 27.586], "face": "(0001)", "cells_in_the_ending": 1, "outer_planes_before_relaxing": "Al, C at 0.7 Å, Zr at 2.3 Å", "on_the_relaxed_bare_face": "each element's outermost atom lies at a depth of 0.0 Å for Al, 0.5 Å for C and 2.2 Å for Zr", "note": "The lattice lengths are the unstrained crystal's, and the bare levels the strained film's.", "bare_work_function_eV": 2.77}, "fit": "9 cells of Zr₃Al₃C₅(0001) on 4 of Si₃N₄(10-10), with [1-100] along [0001], in 88.2 Å² and 267 atoms; the film is strained by +1.0% and +0.2% in the plane and −0.2% along its normal", "values": {"electron_barrier_eV": 3.28, "hole_barrier_eV": 2.51, "work_of_separation_J_per_m2": 2.82, "shortest_distance_across_A": 1.91, "interface_dipole_eV": -2.24}, "standard_errors": {}, "definitions": {"electron_barrier_eV": "The substrate's conduction edge less the Fermi level.", "hole_barrier_eV": "The Fermi level less the substrate's valence edge.", "work_of_separation_J_per_m2": "The energy to part the interface into two relaxed slabs, with the film still strained.", "shortest_distance_across_A": "The shortest distance between an atom of the substrate and one of the film.", "interface_dipole_eV": "How far joining raises the film's levels against the substrate's, from where a common vacuum level puts them."}, "search": ["the learned potential PET-MAD, with D3's dispersion, relaxed 32 placings of 2 pairs of endings, and has a work of separation of 2.73 J/m² for this one", "Si₃N₄ ends, before relaxing and in one cell of its face, in Si, N₃ at 0.6 Å, Si at 1.1 Å, Si at 1.5 Å", "Zr₃Al₃C₅ ends, before relaxing and in one cell of its face, in Al, C at 0.7 Å, Zr at 2.3 Å"], "other_endings": ["in the same DFT with Zr₃Al₃C₅ ending in AlC, Al at 2.0 Å, C at 2.7 Å, which ranks 0.62 J/m² behind: electron barrier 4.74 eV, hole barrier 1.05 eV, dipole −1.95 eV and work of separation 2.18 J/m², with a bare work function of 4.53 eV for Zr₃Al₃C₅ and C–Si nearest across (its joined cell's furthest atom, of Al, moved 1.05 Å; less sure, for a field in a slab and states deep in a bare slab's gap)"], "bonding": "shortest distance across 1.91 Å (C–Si, the film's atom first); contacts within 1.17 times their covalent radii and 0.7 Å of both atoms' shortest: C–Si 2.3 per nm² at 1.91 Å, Al–N 6.8 per nm² at 1.94–2.08 Å, Al–Si 3.4 per nm² at 2.29–2.49 Å", "structure": {"cell_A": [[-5.805, 0.0, 0.0], [-2.903, -15.194, 0.0], [0.0, 0.0, 44.8]], "symbols": "Si N N N Si Si N N Si Si N N N Si Si N N N Si Si N N Si Si N N N Si Si N N N Si Si N N Si Si N N N Si Si N N N Si Si N N Si Si N N N Si Si N N N Si Si N N Si Si N N N Si Si N N N Si Si N N Si Si N N N Si Si N N N Si Si N N Si Si N N N Si Si N N N Si Si N N Si Si N N N Si Si N N N Si Si N N Si Si N N N Si Si N N N Si Si N N Si Si N N N Si Si N N N Si Si N N Si Si N N N Si Si N N N Si Si N N Si Si N N N Si Al C Al C Zr C Zr C Zr C Al Al C Al C Zr C Zr C Zr C Al Al C Al C Zr C Zr C Zr C Al Al C Al C Zr C Zr C Zr C Al Al C Al C Zr C Zr C Zr C Al Al C Al C Zr C Zr C Zr C Al Al C Al C Zr C Zr C Zr C Al Al C Al C Zr C Zr C Zr C Al Al C Al C Zr C Zr C Zr C Al", "substrate_atoms": 168, "positions_from_the_learned_potential_A": [[-5.08, -0.23, 6.7], [-3.63, -3.8, 6.53], [-3.63, -1.03, 6.64], [-5.08, -6.21, 6.83], [-3.63, -5.27, 7.23], [-3.63, -2.59, 7.6], [-5.08, -2.32, 8.55], [-3.63, -5.25, 8.99], [-5.08, -5.19, 9.93], [-5.08, -2.2, 10.29], [-3.63, -1.36, 10.73], [-5.08, -6.58, 10.95], [-5.08, -3.79, 10.96], [-3.63, -7.38, 11.44], [-5.08, -4.01, 12.68], [-3.63, -0.0, 13.16], [-3.63, -4.82, 13.18], [-5.08, -2.43, 13.38], [-3.63, -1.59, 13.83], [-3.63, -6.22, 14.2], [-5.08, -6.19, 15.15], [-3.63, -1.41, 15.55], [-5.08, -1.38, 16.5], [-5.08, -6.0, 16.87], [-3.63, -5.17, 17.32], [-5.08, -2.78, 17.52], [-5.08, -7.6, 17.54], [-3.63, -3.58, 18.02], [-5.08, -0.22, 19.26], [-3.63, -3.84, 19.7], [-3.63, -1.03, 19.72], [-5.08, -6.26, 20.04], [-3.64, -5.39, 20.46], [-3.63, -2.45, 20.69], [-5.1, -2.44, 21.57], [-3.65, -5.04, 22.18], [-5.08, -4.8, 23.16], [-5.11, -2.0, 23.2], [-3.65, -1.12, 23.42], [-5.07, -6.23, 24.29], [-5.1, -3.39, 24.19], [-3.57, -7.25, 24.37], [-2.18, -0.23, 6.7], [-6.53, -3.8, 6.53], [-0.73, -1.03, 6.64], [-2.18, -6.21, 6.83], [-6.53, -5.27, 7.23], [-0.73, -2.59, 7.6], [-2.18, -2.32, 8.55], [-6.53, -5.25, 8.99], [-2.18, -5.19, 9.93], [-2.18, -2.2, 10.29], [-0.73, -1.36, 10.73], [-2.18, -6.58, 10.95], [-2.18, -3.79, 10.96], [-6.53, -7.38, 11.44], [-2.18, -4.01, 12.68], [-0.73, -0.0, 13.16], [-6.53, -4.82, 13.18], [-2.18, -2.43, 13.38], [-0.73, -1.59, 13.83], [-6.53, -6.22, 14.2], [-2.18, -6.19, 15.15], [-0.73, -1.41, 15.55], [-2.18, -1.38, 16.5], [-2.18, -6.0, 16.87], [-6.53, -5.17, 17.32], [-2.18, -2.78, 17.52], [-2.18, -7.6, 17.54], [-0.73, -3.58, 18.02], [-2.18, -0.22, 19.26], [-6.54, -3.84, 19.7], [-0.73, -1.03, 19.72], [-2.17, -6.26, 20.07], [-6.52, -5.39, 20.46], [-0.75, -2.45, 20.68], [-2.18, -2.48, 21.62], [-6.49, -5.0, 22.16], [-2.16, -4.93, 23.07], [-2.22, -2.13, 23.29], [-0.78, -1.15, 23.51], [-2.11, -6.44, 23.92], [-2.23, -3.62, 24.18], [-6.53, -7.24, 24.57], [-5.08, -7.83, 6.7], [-3.63, -11.4, 6.53], [-3.63, -8.63, 6.64], [-5.08, -13.8, 6.83], [-3.63, -12.86, 7.23], [-3.63, -10.19, 7.6], [-5.08, -9.92, 8.55], [-3.63, -12.85, 8.99], [-5.08, -12.78, 9.93], [-5.08, -9.79, 10.29], [-3.63, -8.96, 10.73], [-5.08, -14.18, 10.95], [-5.08, -11.39, 10.96], [-3.63, -14.98, 11.44], [-5.08, -11.61, 12.68], [-3.63, -7.6, 13.16], [-3.63, -12.42, 13.18], [-5.08, -10.03, 13.38], [-3.63, -9.19, 13.83], [-3.63, -13.82, 14.2], [-5.08, -13.79, 15.15], [-3.63, -9.0, 15.55], [-5.08, -8.97, 16.5], [-5.08, -13.6, 16.87], [-3.63, -12.77, 17.32], [-5.08, -10.37, 17.52], [-5.08, -15.19, 17.54], [-3.63, -11.18, 18.02], [-5.08, -7.81, 19.26], [-3.62, -11.41, 19.75], [-3.63, -8.63, 19.75], [-5.07, -13.85, 20.06], [-3.61, -12.99, 20.47], [-3.62, -10.02, 20.77], [-5.09, -10.03, 21.71], [-3.58, -12.74, 22.21], [-5.05, -12.61, 23.13], [-5.07, -9.8, 23.42], [-3.66, -8.81, 23.67], [-5.02, -13.96, 24.26], [-5.09, -11.32, 24.24], [-3.67, -15.05, 24.59], [-2.18, -7.83, 6.7], [-6.53, -11.4, 6.53], [-6.53, -8.63, 6.64], [-7.98, -13.8, 6.83], [-6.53, -12.86, 7.23], [-6.53, -10.19, 7.6], [-2.18, -9.92, 8.55], [-6.53, -12.85, 8.99], [-7.98, -12.78, 9.93], [-2.18, -9.79, 10.29], [-6.53, -8.96, 10.73], [-7.98, -14.18, 10.95], [-2.18, -11.39, 10.96], [-6.53, -14.98, 11.44], [-7.98, -11.61, 12.68], [-6.53, -7.6, 13.16], [-6.53, -12.42, 13.18], [-2.18, -10.03, 13.38], [-6.53, -9.19, 13.83], [-6.53, -13.82, 14.2], [-7.98, -13.79, 15.15], [-6.53, -9.0, 15.55], [-2.18, -8.97, 16.5], [-7.98, -13.6, 16.87], [-6.53, -12.77, 17.32], [-2.18, -10.37, 17.52], [-7.98, -15.19, 17.54], [-6.53, -11.18, 18.02], [-2.18, -7.81, 19.26], [-6.53, -11.43, 19.74], [-6.53, -8.63, 19.74], [-7.98, -13.85, 20.03], [-6.53, -13.0, 20.49], [-6.52, -10.03, 20.75], [-2.15, -9.97, 21.7], [-6.54, -12.76, 22.24], [-7.98, -12.58, 23.24], [-2.17, -9.7, 23.4], [-6.48, -8.85, 23.9], [-7.98, -14.03, 24.39], [-2.22, -11.17, 24.25], [-6.44, -14.98, 24.46], [-6.38, -10.75, 38.27], [-7.34, -12.44, 38.08], [-7.34, -12.44, 36.12], [-6.37, -10.75, 35.24], [-2.49, -10.75, 33.82], [-7.34, -12.44, 32.57], [-6.36, -10.74, 31.19], [-2.49, -10.74, 29.82], [-7.3, -12.42, 28.54], [-6.37, -10.75, 27.03], [-2.44, -10.86, 26.15], [-3.48, -12.44, 38.27], [-4.44, -14.13, 38.08], [-4.43, -14.12, 36.12], [-3.47, -12.44, 35.24], [-5.4, -12.44, 33.82], [-4.43, -14.13, 32.57], [-3.45, -12.45, 31.18], [-5.38, -12.45, 29.82], [-4.47, -14.04, 28.5], [-3.46, -12.4, 26.99], [-5.26, -12.22, 26.03], [-0.57, -0.62, 38.27], [-1.54, -2.31, 38.08], [-1.53, -2.31, 36.12], [-0.56, -0.62, 35.24], [-2.49, -0.62, 33.82], [-1.53, -2.31, 32.57], [-0.57, -0.62, 31.15], [-2.51, -0.63, 29.76], [-1.55, -2.37, 28.5], [-0.55, -0.53, 26.36], [-2.62, -0.64, 26.44], [-6.38, -14.13, 38.27], [-4.44, -0.62, 38.08], [-4.43, -0.62, 36.12], [-6.37, -14.13, 35.24], [-8.3, -14.12, 33.82], [-4.43, -0.62, 32.57], [-6.37, -14.13, 31.18], [-8.3, -14.13, 29.79], [-4.41, -0.62, 28.57], [-6.32, -14.03, 27.13], [-8.15, -13.94, 26.37], [-6.38, -4.0, 38.27], [-1.54, -5.69, 38.08], [-1.53, -5.68, 36.12], [-6.37, -4.0, 35.24], [-2.49, -4.0, 33.82], [-1.53, -5.68, 32.57], [-6.36, -3.99, 31.17], [-2.47, -3.99, 29.77], [-1.56, -5.63, 28.5], [-6.36, -4.04, 26.96], [-2.42, -3.92, 26.07], [-3.48, -2.31, 38.27], [-4.44, -4.0, 38.08], [-4.43, -4.0, 36.12], [-3.47, -2.31, 35.24], [-5.4, -2.31, 33.82], [-4.43, -4.0, 32.57], [-3.46, -2.3, 31.17], [-5.41, -2.3, 29.77], [-4.43, -3.98, 28.5], [-3.47, -2.37, 26.99], [-5.3, -2.61, 26.0], [-6.38, -7.37, 38.27], [-7.34, -9.06, 38.08], [-7.34, -9.06, 36.12], [-6.37, -7.37, 35.24], [-2.49, -7.37, 33.82], [-7.34, -9.06, 32.57], [-6.38, -7.37, 31.17], [-2.51, -7.37, 29.78], [-7.39, -9.15, 28.56], [-6.41, -7.38, 26.48], [-2.66, -7.44, 26.49], [-3.48, -5.68, 38.27], [-4.44, -7.37, 38.08], [-4.43, -7.37, 36.12], [-3.47, -5.68, 35.24], [-5.4, -5.68, 33.82], [-4.43, -7.37, 32.57], [-3.46, -5.68, 31.18], [-5.41, -5.68, 29.79], [-4.42, -7.37, 28.62], [-3.42, -5.62, 27.04], [-5.27, -5.64, 26.26], [-3.48, -9.06, 38.27], [-4.44, -10.75, 38.08], [-4.43, -10.75, 36.12], [-3.47, -9.06, 35.24], [-5.4, -9.06, 33.82], [-4.43, -10.75, 32.57], [-3.47, -9.06, 31.19], [-5.41, -9.05, 29.8], [-4.42, -10.76, 28.55], [-3.48, -9.18, 27.07], [-5.39, -9.16, 26.39]], "relaxed_positions_A": [[-5.08, -0.23, 6.7], [-3.63, -3.8, 6.53], [-3.63, -1.03, 6.64], [-5.08, -6.21, 6.83], [-3.63, -5.27, 7.23], [-3.63, -2.59, 7.6], [-5.08, -2.32, 8.55], [-3.63, -5.25, 8.99], [-5.08, -5.19, 9.93], [-5.08, -2.2, 10.29], [-3.63, -1.36, 10.73], [-5.08, -6.58, 10.95], [-5.08, -3.79, 10.96], [-3.63, -7.38, 11.44], [-5.08, -4.01, 12.68], [-3.63, 0.0, 13.16], [-3.63, -4.82, 13.18], [-5.08, -2.43, 13.38], [-3.63, -1.59, 13.83], [-3.63, -6.22, 14.2], [-5.08, -6.19, 15.15], [-3.63, -1.41, 15.55], [-5.08, -1.38, 16.5], [-5.08, -6.0, 16.87], [-3.63, -5.17, 17.32], [-5.08, -2.78, 17.52], [-5.08, -7.6, 17.54], [-3.63, -3.58, 18.02], [-5.08, -0.22, 19.26], [-3.63, -3.84, 19.7], [-3.63, -1.03, 19.72], [-5.08, -6.25, 20.03], [-3.63, -5.39, 20.47], [-3.63, -2.45, 20.69], [-5.1, -2.44, 21.57], [-3.64, -5.05, 22.18], [-5.07, -4.81, 23.17], [-5.11, -2.02, 23.21], [-3.66, -1.11, 23.39], [-5.06, -6.24, 24.3], [-5.1, -3.41, 24.2], [-3.54, -7.25, 24.41], [-2.18, -0.23, 6.7], [-6.53, -3.8, 6.53], [-0.73, -1.03, 6.64], [-2.18, -6.21, 6.83], [-6.53, -5.27, 7.23], [-0.73, -2.59, 7.6], [-2.18, -2.32, 8.55], [-6.53, -5.25, 8.99], [-2.18, -5.19, 9.93], [-2.18, -2.2, 10.29], [-0.73, -1.36, 10.73], [-2.18, -6.58, 10.95], [-2.18, -3.79, 10.96], [-6.53, -7.38, 11.44], [-2.18, -4.01, 12.68], [-0.73, 0.0, 13.16], [-6.53, -4.82, 13.18], [-2.18, -2.43, 13.38], [-0.73, -1.59, 13.83], [-6.53, -6.22, 14.2], [-2.18, -6.19, 15.15], [-0.73, -1.41, 15.55], [-2.18, -1.38, 16.5], [-2.18, -6.0, 16.87], [-6.53, -5.17, 17.32], [-2.18, -2.78, 17.52], [-2.18, -7.6, 17.54], [-0.73, -3.58, 18.02], [-2.18, -0.22, 19.26], [-6.54, -3.84, 19.69], [-0.73, -1.03, 19.71], [-2.17, -6.26, 20.06], [-6.52, -5.39, 20.46], [-0.75, -2.46, 20.69], [-2.19, -2.48, 21.62], [-6.47, -4.99, 22.16], [-2.15, -4.93, 23.08], [-2.22, -2.12, 23.3], [-0.78, -1.16, 23.52], [-2.08, -6.43, 23.91], [-2.23, -3.61, 24.19], [-6.53, -7.25, 24.6], [-5.08, -7.83, 6.7], [-3.63, -11.4, 6.53], [-3.63, -8.63, 6.64], [-5.08, -13.8, 6.83], [-3.63, -12.86, 7.23], [-3.63, -10.19, 7.6], [-5.08, -9.92, 8.55], [-3.63, -12.85, 8.99], [-5.08, -12.78, 9.93], [-5.08, -9.79, 10.29], [-3.63, -8.96, 10.73], [-5.08, -14.18, 10.95], [-5.08, -11.39, 10.96], [-3.63, -14.98, 11.44], [-5.08, -11.61, 12.68], [-3.63, -7.6, 13.16], [-3.63, -12.42, 13.18], [-5.08, -10.03, 13.38], [-3.63, -9.19, 13.83], [-3.63, -13.82, 14.2], [-5.08, -13.79, 15.15], [-3.63, -9.0, 15.55], [-5.08, -8.97, 16.5], [-5.08, -13.6, 16.87], [-3.63, -12.77, 17.32], [-5.08, -10.37, 17.52], [-5.08, -15.19, 17.54], [-3.63, -11.18, 18.02], [-5.08, -7.81, 19.26], [-3.62, -11.41, 19.75], [-3.63, -8.63, 19.74], [-5.07, -13.84, 20.05], [-3.61, -12.99, 20.48], [-3.63, -10.02, 20.78], [-5.09, -10.03, 21.72], [-3.57, -12.73, 22.21], [-5.04, -12.62, 23.14], [-5.08, -9.8, 23.45], [-3.67, -8.82, 23.68], [-5.0, -13.98, 24.23], [-5.09, -11.32, 24.25], [-3.66, -15.06, 24.61], [-2.18, -7.83, 6.7], [-6.53, -11.4, 6.53], [-6.53, -8.63, 6.64], [-7.98, -13.8, 6.83], [-6.53, -12.86, 7.23], [-6.53, -10.19, 7.6], [-2.18, -9.92, 8.55], [-6.53, -12.85, 8.99], [-7.98, -12.78, 9.93], [-2.18, -9.79, 10.29], [-6.53, -8.96, 10.73], [-7.98, -14.18, 10.95], [-2.18, -11.39, 10.96], [-6.53, -14.98, 11.44], [-7.98, -11.61, 12.68], [-6.53, -7.6, 13.16], [-6.53, -12.42, 13.18], [-2.18, -10.03, 13.38], [-6.53, -9.19, 13.83], [-6.53, -13.82, 14.2], [-7.98, -13.79, 15.15], [-6.53, -9.0, 15.55], [-2.18, -8.97, 16.5], [-7.98, -13.6, 16.87], [-6.53, -12.77, 17.32], [-2.18, -10.37, 17.52], [-7.98, -15.19, 17.54], [-6.53, -11.18, 18.02], [-2.18, -7.81, 19.26], [-6.53, -11.42, 19.74], [-6.53, -8.64, 19.73], [-7.97, -13.85, 20.02], [-6.53, -13.0, 20.49], [-6.53, -10.03, 20.76], [-2.16, -9.97, 21.71], [-6.54, -12.76, 22.24], [-7.97, -12.59, 23.25], [-2.18, -9.71, 23.42], [-6.5, -8.86, 23.91], [-7.96, -14.04, 24.39], [-2.22, -11.19, 24.26], [-6.41, -14.99, 24.47], [-6.39, -10.74, 38.3], [-7.35, -12.43, 38.11], [-7.34, -12.43, 36.14], [-6.38, -10.74, 35.27], [-2.5, -10.74, 33.84], [-7.34, -12.43, 32.6], [-6.37, -10.75, 31.23], [-2.49, -10.74, 29.86], [-7.3, -12.42, 28.58], [-6.37, -10.75, 27.06], [-2.44, -10.87, 26.17], [-3.48, -12.43, 38.3], [-4.44, -14.12, 38.11], [-4.44, -14.12, 36.14], [-3.47, -12.43, 35.27], [-5.4, -12.43, 33.84], [-4.44, -14.12, 32.6], [-3.46, -12.44, 31.22], [-5.38, -12.44, 29.85], [-4.48, -14.02, 28.53], [-3.46, -12.41, 27.03], [-5.26, -12.2, 26.05], [-0.58, -0.61, 38.3], [-1.54, -2.3, 38.11], [-1.54, -2.3, 36.14], [-0.57, -0.61, 35.27], [-2.5, -0.61, 33.84], [-1.54, -2.3, 32.6], [-0.57, -0.61, 31.18], [-2.51, -0.63, 29.78], [-1.56, -2.38, 28.54], [-0.53, -0.53, 26.38], [-2.63, -0.65, 26.45], [-6.39, -14.12, 38.3], [-4.44, -0.62, 38.11], [-4.44, -0.61, 36.14], [-6.38, -14.12, 35.27], [-8.31, -14.12, 33.84], [-4.44, -0.61, 32.6], [-6.37, -14.12, 31.22], [-8.31, -14.13, 29.82], [-4.4, -0.61, 28.6], [-6.32, -14.02, 27.16], [-8.14, -13.93, 26.38], [-6.39, -3.99, 38.3], [-1.54, -5.68, 38.11], [-1.54, -5.68, 36.14], [-6.38, -3.99, 35.27], [-2.5, -3.99, 33.84], [-1.54, -5.68, 32.6], [-6.37, -3.99, 31.21], [-2.48, -3.98, 29.81], [-1.57, -5.61, 28.53], [-6.36, -4.04, 27.0], [-2.43, -3.93, 26.09], [-3.48, -2.3, 38.3], [-4.44, -3.99, 38.11], [-4.44, -3.99, 36.14], [-3.47, -2.3, 35.27], [-5.4, -2.3, 33.84], [-4.44, -3.99, 32.6], [-3.47, -2.3, 31.21], [-5.42, -2.29, 29.8], [-4.44, -3.98, 28.55], [-3.48, -2.37, 27.03], [-5.29, -2.61, 26.03], [-6.39, -7.37, 38.3], [-7.35, -9.06, 38.11], [-7.34, -9.05, 36.14], [-6.38, -7.37, 35.27], [-2.5, -7.37, 33.84], [-7.34, -9.06, 32.6], [-6.38, -7.37, 31.2], [-2.52, -7.37, 29.8], [-7.39, -9.17, 28.59], [-6.39, -7.38, 26.5], [-2.67, -7.44, 26.52], [-3.48, -5.68, 38.3], [-4.44, -7.37, 38.11], [-4.44, -7.37, 36.14], [-3.47, -5.68, 35.27], [-5.4, -5.68, 33.84], [-4.44, -7.37, 32.6], [-3.47, -5.67, 31.22], [-5.42, -5.68, 29.82], [-4.42, -7.36, 28.66], [-3.43, -5.6, 27.08], [-5.26, -5.62, 26.27], [-3.48, -9.06, 38.3], [-4.44, -10.74, 38.11], [-4.44, -10.74, 36.14], [-3.47, -9.06, 35.27], [-5.4, -9.05, 33.84], [-4.44, -10.74, 32.6], [-3.47, -9.06, 31.24], [-5.42, -9.05, 29.83], [-4.43, -10.76, 28.6], [-3.49, -9.19, 27.11], [-5.39, -9.16, 26.44]], "largest_force_eV_per_A": 0.071}, "notes_on_the_results": {"warnings": ["Alone, the slab of Si₃N₄ has states deep in its gap, as a face that isn't fully reconstructed does. Its bare levels, the dipole and the work may therefore be far from a real surface's, and so may the line-up where the crystals hardly bond.", "Zr₃Al₃C₅ has few states at its Fermi level, which its faces, strain or doping can therefore move, and it's calculated without spin–orbit coupling."]}, "run_times": ["structure search with the learned potential PET-MAD and D3 (267 atoms): 643 s on 16 vCPUs (Intel Xeon).", "r²SCAN+rVV10 potentials and edges of a bulk crystal in our DFT code (14 atoms): 7 s on 16 vCPUs (AMD EPYC).", "HSE06 band edges of a bulk crystal in our DFT code (14 atoms): 12 s on 16 vCPUs (AMD EPYC).", "r²SCAN+rVV10 relaxation of a slab in our DFT code, 5 runs (99 to 267 atoms): 184 to 734 s each on 16 vCPUs (AMD EPYC, Intel Xeon).", "r²SCAN+rVV10 single point of a slab in our DFT code, 2 runs (267 atoms): 501 to 644 s each on 60 vCPUs (Intel Xeon).", "r²SCAN+rVV10 single point of a slab in our DFT code, 3 runs (99 to 168 atoms): 212 to 496 s each on 16 vCPUs (Intel Xeon)."]}